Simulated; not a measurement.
{"subject": "Diffusion of Zn along the coincidence interface of Ru(0001) with Ti-terminated TiN(111)", "series": ["Solutes and the host's own atoms diffusing along the coincidence interface of Ru(0001) with Ti-terminated TiN(111), in which the moving element changes", "Diffusion of Zn along interfaces of Ru (hcp), in which the liner or cap changes"], "method": "Plane-wave PAW r²SCAN, at a cutoff of 510 eV, with no spin–orbit coupling, zero-point energy, tunnelling or entropy. The periodic cell has 187 sites and one defect, 10.8 Å from its images. Its size is fixed, as are the atoms at its second interface, 12.9 Å away through the Ru and 9.5 Å on the other side. The perfect crystal's cell has 96 sites, and meshes that are about as dense. A learned potential proposed the defect's forms and the hops between them, some of several atoms at once, from 4.5 Å into the Ru, where heights are negative, to 1.0 Å beyond the interface. The guest wasn't tried on the sites of the TiN or inside that, where it may lie lower. An optimiser of ours then relaxed on r²SCAN's forces the forms that might be lowest, and the forms and saddles of the lowest routes, aiming at 0.03 eV/Å, on 4 k-points and with a Gaussian smearing of 0.25 eV. Those runs had no spin. It passed by those of the host's hops that the potential, corrected by the case's DFT results, put about 0.3 eV or more under their route's top. Hops in which atoms pass from site to site in a ring round the cell were left out. Each relaxed hop was traced from end to end, in steps that move no atom by more than about 1 Å, so a short one may have no points but its ends and its top. No frequencies were calculated. Each energy is a single point on 25 k-points, with a search for lower electronic states, extrapolated from a smearing of 0.15 eV. There the program solves a few k-points and interpolates to the rest, and the search's trials take a coarser mesh. The other methods are such single points on r²SCAN's deciding structures, on 25 k-points, scaled to their own volume of Ru: PBEsol (480 eV, lengths × 0.9954) and RPBE (480 eV, lengths × 1.0116). Lengths, charges and moments are r²SCAN's. A route is a chain of hops that carries Zn on without end, at least partly along the named direction, and its migration barrier is its highest point over that defect's lowest form. A guest and its vacancy or extra atom travel together, within about half the cell's width, so routes on which they part are left out. Each activation energy counts from the lowest state in its own cell, so where the interface binds the mover it can have a higher one than the crystal and still carry more. An activation energy adds the cost of forming that defect from the lowest state of Zn in the same cell, with the host's atoms taken from or given to the perfect crystal.", "known_errors": "In random cases without a gap, a second search, twice as hard and on another potential, changed the easiest direction's value by 0.03 eV on average (2% of the mean value), and by over 0.1 eV in 4 of 32, and the other direction's by 0.02 eV on average (1% of the mean value), and by over 0.1 eV in 3 of 32. In tests, mostly of metals' grain boundaries, a new search in a cell of about twice the area changed the easiest direction's value by 0.15 eV on average (8% of the mean value), and by over 0.1 eV in 7 of 12, and the other direction's by 0.13 eV on average (6% of the mean value), and by over 0.1 eV in 3 of 11. One ordered boundary or interface at 0 K isn't a real one, which is more disordered and has many routes.", "lab_check": "This sort missed its lab check, of activation energies along wires' interfaces. Differences between liners or caps were off by 0.39 eV, or 128% of their measured size. Real liners and caps are often amorphous, and ours are crystals.", "clean_interface": {"method": "r²SCAN", "surface_cells_of_wire_and_partner": [16, 13], "angle_between_their_shortest_lattice_vectors_deg": 13.9, "wire_strain_percent": 0, "partner_principal_strains_percent": [0.3, 0.3], "wire_thickness_A": 12.9, "partner_thickness_A": 9.5, "wire_atoms_in_a_full_layer": 16, "wire_atoms_added_at_the_interface": 0, "wires_outer_layers": [{"atoms": 16, "spacing_from_the_partners_first_layer_A": 2.24}], "pairs_across_the_interface": {"Ru-N": {"shortest_A": 3.45}, "Ru-Ti": {"shortest_A": 2.41, "within_3.67_A": {"pairs_per_nm2": 53.3, "mean_A": 2.99}}}, "work_of_separation_J_m2": 5.19, "work_of_parting_one_layer_within_the_wire_J_m2": 4.95, "found_by": "learned potentials' searches over translations and the number of the wire's atoms, with the lowest forms relaxed in r²SCAN. The orientation and termination were chosen, and the interface was kept sharp."}, "in_the_perfect_crystal": [{"defect": "Zn on a site", "searched": {"PET-MAD": {"starts": 5, "forms": 1}, "r²SCAN": {"forms": 1}}, "forms": [{"form": "A", "Zn": {"neighbours_A": {"Ru": [2.67, 2.67, 2.67, 2.67, 2.67, 2.67, 2.72, 2.72, 2.72, 2.72, 2.72, 2.73]}, "next_atom_beyond_those_A": 3.78, "Voronoi_volume_A3": 13.8, "from_the_nearest_Ru_site_A": 0.0, "Bader_charge_e": 0.32}, "over_the_lowest_form_eV": {"r²SCAN": 0.0}}], "lowest_form_over_the_lowest_state_of_Zn_here_eV": {"r²SCAN": 0.0, "PBEsol": 0.0, "RPBE": 0.0}}, {"defect": "Zn in place of Ru, with one Ru vacancy", "searched": {"PET-MAD": {"starts": 40, "forms": 10, "paths": 32}, "r²SCAN": {"forms": 8, "paths": 2, "further_tops_looked_at": 4}}, "forms": [{"form": "A", "Zn": {"neighbours_A": {"Ru": [2.63, 2.63, 2.67, 2.67, 2.69, 2.71, 2.71, 2.71, 2.71, 2.75, 2.75]}, "next_atom_beyond_those_A": 3.73, "Voronoi_volume_A3": 15.0, "from_the_nearest_Ru_site_A": 0.06, "Bader_charge_e": 0.3}, "emptiest_Ru_site_before_it_was_emptied": {"neighbours_A": {"Ru": [2.64, 2.64, 2.64, 2.64, 2.64, 2.64, 2.7, 2.7, 2.7, 2.7, 2.7, 2.7]}, "next_atom_beyond_those_A": 3.78, "Voronoi_volume_A3": 13.5}, "nearest_atom_to_that_site_now_A": 2.58, "Zn_to_that_A": 2.58, "over_the_lowest_form_eV": {"r²SCAN": 0.0}}, {"form": "B", "Zn": {"neighbours_A": {"Ru": [2.65, 2.65, 2.65, 2.65, 2.68, 2.68, 2.69, 2.71, 2.74, 2.75, 2.8]}, "next_atom_beyond_those_A": 3.72, "Voronoi_volume_A3": 15.0, "from_the_nearest_Ru_site_A": 0.05, "Bader_charge_e": 0.29}, "emptiest_Ru_site_before_it_was_emptied": {"neighbours_A": {"Ru": [2.64, 2.64, 2.64, 2.64, 2.64, 2.64, 2.7, 2.7, 2.7, 2.7, 2.7, 2.7]}, "next_atom_beyond_those_A": 3.78, "Voronoi_volume_A3": 13.5}, "nearest_atom_to_that_site_now_A": 2.61, "Zn_to_that_A": 2.65, "over_the_lowest_form_eV": {"r²SCAN": 0.06}}], "lowest_form_over_the_lowest_state_of_Zn_here_eV": {"r²SCAN": 2.55, "PBEsol": 2.76, "RPBE": 2.39}, "main_hops": [{"hop": 1, "between_forms": ["A", "A"], "atoms_that_move_A": [["Zn", 2.51]], "Zn_at_the_top": {"neighbours_A": {"Ru": [2.44, 2.44, 2.44, 2.44]}, "next_atom_beyond_those_A": 2.98, "Voronoi_volume_A3": 17.3, "Bader_charge_e": 0.37}, "top_over_its_two_ends_eV": {"r²SCAN": [0.93, 0.93]}, "top_over_the_lowest_form_eV": {"r²SCAN": 0.93}}, {"hop": 2, "between_forms": ["A", "B"], "atoms_that_move_A": [["Ru", 2.63]], "Ru_at_the_top": {"neighbours_A": {"Ru": [2.43, 2.43, 2.46], "Zn": [2.5]}, "next_atom_beyond_those_A": 2.95, "Voronoi_volume_A3": 17.3, "Bader_charge_e": 0.01}, "top_over_its_two_ends_eV": {"r²SCAN": [2.16, 2.1]}, "top_over_the_lowest_form_eV": {"r²SCAN": 2.16}}], "lowest_route_in_any_direction": {"hops_in_a_repeat": 6, "repeat_A": 4.26, "highest_hop": 2, "migration_barrier_eV": {"r²SCAN": 2.16, "PBEsol": 2.23, "RPBE": 2.02}}}, {"defect": "Zn as an interstitial, or on a site beside an interstitial Ru atom", "not_calculated": "The learned potential put this defect's forms, and any routes that it found, over 1 eV above another's."}], "at_the_interface": [{"defect": "Zn on a site", "searched": {"PET-MAD": {"starts": 28, "forms": 12}, "r²SCAN": {"forms": 7}}, "forms": [{"form": "A", "Zn": {"height_A": -1.29, "neighbours_A": {"Ti": [2.51], "Ru": [2.54, 2.57, 2.62, 2.67, 2.68, 2.7, 2.71, 2.72, 2.78]}, "next_atom_beyond_those_A": 3.54, "Voronoi_volume_A3": 14.3, "from_the_nearest_Ru_site_A": 0.08, "Bader_charge_e": 0.03}, "over_the_lowest_form_eV": {"r²SCAN": 0.0}}, {"form": "B", "Zn": {"height_A": -1.09, "neighbours_A": {"Ru": [2.65, 2.67, 2.68, 2.72, 2.73, 2.74, 2.75, 2.77, 2.83], "Ti": [2.73, 2.73, 3.01]}, "next_atom_beyond_those_A": 3.65, "Voronoi_volume_A3": 14.7, "from_the_nearest_Ru_site_A": 0.04, "Bader_charge_e": -0.05}, "over_the_lowest_form_eV": {"r²SCAN": 0.07}}, {"form": "C", "Zn": {"height_A": -1.14, "neighbours_A": {"Ru": [2.63, 2.63, 2.66, 2.67, 2.68, 2.7, 2.77, 2.78, 2.82], "Ti": [2.63, 2.91]}, "next_atom_beyond_those_A": 3.29, "Voronoi_volume_A3": 14.7, "from_the_nearest_Ru_site_A": 0.04, "Bader_charge_e": 0.02}, "over_the_lowest_form_eV": {"r²SCAN": 0.1}}], "lowest_form_over_the_lowest_state_of_Zn_here_eV": {"r²SCAN": 0.0, "PBEsol": 0.0, "RPBE": 0.0}}, {"defect": "Zn in place of Ru, with one Ru vacancy", "searched": {"PET-MAD": {"starts": 292, "forms": 262, "paths": 389}, "r²SCAN": {"forms": 18, "paths": 8, "further_tops_looked_at": 4}}, "forms": [{"form": "A", "Zn": {"height_A": -1.26, "neighbours_A": {"Ti": [2.51], "Ru": [2.53, 2.61, 2.63, 2.64, 2.66, 2.69, 2.77, 2.92]}, "next_atom_beyond_those_A": 3.33, "Voronoi_volume_A3": 15.4, "from_the_nearest_Ru_site_A": 0.13, "Bader_charge_e": -0.04}, "emptiest_Ru_site_before_it_was_emptied": {"height_A": -1.21, "neighbours_A": {"Ti": [2.41], "Ru": [2.59, 2.59, 2.63, 2.67, 2.67, 2.68, 2.68, 2.69, 2.75]}, "next_atom_beyond_those_A": 3.48, "Voronoi_volume_A3": 14.1}, "nearest_atom_to_that_site_now_A": 2.2, "Zn_to_that_A": 2.62, "over_the_lowest_form_eV": {"r²SCAN": 0.0}}, {"form": "B", "Zn": {"height_A": -1.24, "neighbours_A": {"Ti": [2.51], "Ru": [2.53, 2.59, 2.66, 2.66, 2.67, 2.7, 2.8, 2.85]}, "next_atom_beyond_those_A": 3.38, "Voronoi_volume_A3": 15.7, "from_the_nearest_Ru_site_A": 0.18, "Bader_charge_e": -0.03}, "emptiest_Ru_site_before_it_was_emptied": {"height_A": -1.21, "neighbours_A": {"Ti": [2.41], "Ru": [2.59, 2.59, 2.63, 2.67, 2.67, 2.68, 2.68, 2.69, 2.75]}, "next_atom_beyond_those_A": 3.48, "Voronoi_volume_A3": 14.1}, "nearest_atom_to_that_site_now_A": 2.2, "Zn_to_that_A": 2.53, "over_the_lowest_form_eV": {"r²SCAN": 0.03}}, {"form": "C", "Zn": {"height_A": -1.12, "neighbours_A": {"Ru": [2.59, 2.64, 2.67, 2.69, 2.7, 2.74, 2.89, 2.9], "Ti": [2.6, 2.89]}, "next_atom_beyond_those_A": 3.39, "Voronoi_volume_A3": 15.9, "from_the_nearest_Ru_site_A": 0.14, "Bader_charge_e": -0.07}, "emptiest_Ru_site_before_it_was_emptied": {"height_A": -1.21, "neighbours_A": {"Ti": [2.41], "Ru": [2.59, 2.59, 2.63, 2.67, 2.67, 2.68, 2.68, 2.69, 2.75]}, "next_atom_beyond_those_A": 3.48, "Voronoi_volume_A3": 14.1}, "nearest_atom_to_that_site_now_A": 2.18, "Zn_to_that_A": 2.53, "over_the_lowest_form_eV": {"r²SCAN": 0.05}}, {"form": "D", "Zn": {"height_A": -1.09, "neighbours_A": {"Ru": [2.64, 2.64, 2.66, 2.66, 2.68, 2.68, 2.74, 2.8, 2.81], "Ti": [2.78, 2.84, 2.86]}, "next_atom_beyond_those_A": 3.38, "Voronoi_volume_A3": 14.4, "from_the_nearest_Ru_site_A": 0.07, "Bader_charge_e": -0.01}, "emptiest_Ru_site_before_it_was_emptied": {"height_A": -1.21, "neighbours_A": {"Ti": [2.41], "Ru": [2.59, 2.59, 2.63, 2.67, 2.67, 2.68, 2.68, 2.69, 2.75]}, "next_atom_beyond_those_A": 3.48, "Voronoi_volume_A3": 14.1}, "nearest_atom_to_that_site_now_A": 2.18, "Zn_to_that_A": 4.74, "over_the_lowest_form_eV": {"r²SCAN": 0.17}}, {"form": "E", "Zn": {"height_A": -1.11, "neighbours_A": {"Ru": [2.62, 2.64, 2.65, 2.65, 2.66, 2.68, 2.76, 2.82], "Ti": [2.79, 2.8, 2.82]}, "next_atom_beyond_those_A": 3.37, "Voronoi_volume_A3": 15.0, "from_the_nearest_Ru_site_A": 0.06, "Bader_charge_e": -0.1}, "emptiest_Ru_site_before_it_was_emptied": {"height_A": -1.1, "neighbours_A": {"Ti": [2.55, 2.86], "Ru": [2.64, 2.65, 2.65, 2.66, 2.67, 2.68, 2.73, 2.73, 2.79]}, "next_atom_beyond_those_A": 3.27, "Voronoi_volume_A3": 14.3}, "nearest_atom_to_that_site_now_A": 2.42, "Zn_to_that_A": 2.78, "over_the_lowest_form_eV": {"r²SCAN": 0.72}}, {"form": "F", "Zn": {"height_A": -1.09, "neighbours_A": {"Ru": [2.64, 2.65, 2.69, 2.7, 2.71, 2.72, 2.72, 2.95], "Ti": [2.78, 2.8, 2.89]}, "next_atom_beyond_those_A": 3.39, "Voronoi_volume_A3": 16.0, "from_the_nearest_Ru_site_A": 0.13, "Bader_charge_e": -0.07}, "emptiest_Ru_site_before_it_was_emptied": {"height_A": -1.11, "neighbours_A": {"Ti": [2.54, 2.89], "Ru": [2.63, 2.64, 2.64, 2.64, 2.66, 2.69, 2.73, 2.75, 2.8]}, "next_atom_beyond_those_A": 3.24, "Voronoi_volume_A3": 14.2}, "nearest_atom_to_that_site_now_A": 2.45, "Zn_to_that_A": 2.52, "over_the_lowest_form_eV": {"r²SCAN": 0.75}}, {"form": "G", "Zn": {"height_A": -1.14, "neighbours_A": {"Ru": [2.61, 2.61, 2.66, 2.67, 2.68, 2.69, 2.69, 2.88], "Ti": [2.62, 2.89]}, "next_atom_beyond_those_A": 3.19, "Voronoi_volume_A3": 15.2, "from_the_nearest_Ru_site_A": 0.13, "Bader_charge_e": -0.08}, "emptiest_Ru_site_before_it_was_emptied": {"height_A": -1.12, "neighbours_A": {"Ru": [2.64, 2.64, 2.64, 2.64, 2.64, 2.64, 2.73, 2.73, 2.73], "Ti": [2.83, 2.83, 2.83]}, "next_atom_beyond_those_A": 3.45, "Voronoi_volume_A3": 14.0}, "nearest_atom_to_that_site_now_A": 2.49, "Zn_to_that_A": 2.76, "over_the_lowest_form_eV": {"r²SCAN": 0.87}}], "lowest_form_over_the_lowest_state_of_Zn_here_eV": {"r²SCAN": 1.5, "PBEsol": 1.62, "RPBE": 1.39}, "main_hops": [{"hop": 1, "between_forms": ["one that isn't listed", "G"], "atoms_that_move_A": [["Ru", 2.42]], "Ru_at_the_top": {"height_A": -0.92, "neighbours_A": {"Ti": [2.39, 2.81, 2.89], "Zn": [2.54], "Ru": [2.55, 2.55, 3.0, 3.0]}, "next_atom_beyond_those_A": 3.42, "Voronoi_volume_A3": 17.6, "Bader_charge_e": -0.73}, "top_over_the_lowest_form_eV": {"r²SCAN": 2.04}}, {"hop": 2, "between_forms": ["E", "F"], "atoms_that_move_A": [["Ru", 2.85]], "Ru_at_the_top": {"height_A": -0.92, "neighbours_A": {"Ti": [2.43, 2.62], "Ru": [2.48, 2.54], "Zn": [2.51]}, "next_atom_beyond_those_A": 3.03, "Voronoi_volume_A3": 17.4, "Bader_charge_e": -0.74}, "top_over_its_two_ends_eV": {"r²SCAN": [1.37, 1.33]}, "top_over_the_lowest_form_eV": {"r²SCAN": 2.08}}, {"hop": 3, "between_forms": ["F", "D"], "atoms_that_move_A": [["Ru", 2.78]], "Ru_at_the_top": {"height_A": -0.97, "neighbours_A": {"Ti": [2.36], "Ru": [2.45, 2.46, 2.52]}, "next_atom_beyond_those_A": 2.79, "Voronoi_volume_A3": 17.0, "Bader_charge_e": -0.61}, "top_over_its_two_ends_eV": {"r²SCAN": [1.34, 1.92]}, "top_over_the_lowest_form_eV": {"r²SCAN": 2.09}}, {"hop": 4, "between_forms": ["E", "G"], "atoms_that_move_A": [["Zn", 2.81]], "Zn_at_the_top": {"height_A": -1.13, "neighbours_A": {"Ru": [2.41, 2.42, 2.45], "Ti": [2.49]}, "next_atom_beyond_those_A": 2.89, "Voronoi_volume_A3": 17.9, "Bader_charge_e": 0.0}, "top_over_its_two_ends_eV": {"r²SCAN": [1.39, 1.24]}, "top_over_the_lowest_form_eV": {"r²SCAN": 2.11}}], "lowest_route_along_[2-1-10]": {"hops_in_a_repeat": 17, "repeat_A": {"[2-1-10]": 10.82, "[01-10]": 0.0}, "highest_hop": 4, "migration_barrier_eV": {"r²SCAN": 2.11, "PBEsol": 2.2, "RPBE": 1.96}}, "lowest_route_along_[01-10]": {"hops_in_a_repeat": 17, "repeat_A": {"[2-1-10]": 5.41, "[01-10]": 9.36}, "highest_hop": 4, "migration_barrier_eV": {"r²SCAN": 2.11, "PBEsol": 2.2, "RPBE": 1.96}}}, {"defect": "Zn as an interstitial, or on a site beside an interstitial Ru atom", "not_calculated": "The learned potential put this defect's forms, and any routes that it found, over 1 eV above another's."}], "result": {"in the perfect crystal": {"carried_in_r²SCAN_by": "Zn in place of Ru, with one Ru vacancy", "activation_energy_eV": {"r²SCAN": 4.71, "PBEsol": 4.98, "RPBE": 4.41}}, "along [2-1-10]": {"carried_in_r²SCAN_by": "Zn in place of Ru, with one Ru vacancy", "activation_energy_eV": {"r²SCAN": 3.61, "PBEsol": 3.83, "RPBE": 3.35}}, "along [01-10]": {"carried_in_r²SCAN_by": "Zn in place of Ru, with one Ru vacancy", "activation_energy_eV": {"r²SCAN": 3.61, "PBEsol": 3.83, "RPBE": 3.35}}, "easiest_top_over_the_lowest_state_in_the_perfect_crystal_eV": {"r²SCAN": 3.08, "PBEsol": 3.23, "RPBE": 2.84}, "easiest_direction_less_the_perfect_crystal_eV": {"r²SCAN": -1.11, "PBEsol": -1.15, "RPBE": -1.06}, "with_the_segregation_energy_counted": {"about": "That difference plus the segregation energy is the change in the activation energy of the flux of Zn, while it's dilute and in equilibrium with the perfect crystal. A strongly bound one soon fills its sites, and then gains less.", "easiest_direction_less_the_perfect_crystal_eV": {"r²SCAN": -1.63, "PBEsol": -1.76, "RPBE": -1.56}, "agreement": "The methods agree on the sign. In r²SCAN, PBEsol and RPBE that flux has a lower activation energy along the interface. They span 0.20 eV, or 11% of the largest."}, "log10_rates": {"about": "The common logarithm of (kT/h) exp(−E/kT), per second, with that activation energy as E. The prefactor is assumed, and entropies and correlation are left out, so it may be off by a few powers of ten.", "at_100_C": {"easiest direction": {"r²SCAN": -35.9, "PBEsol": -38.8, "RPBE": -32.4, "spread": 6.4}, "perfect crystal": {"r²SCAN": -50.7, "PBEsol": -54.4, "RPBE": -46.7, "spread": 7.7}}, "at_400_C": {"easiest direction": {"r²SCAN": -13.9, "PBEsol": -15.5, "RPBE": -11.9, "spread": 3.6}, "perfect crystal": {"r²SCAN": -22.1, "PBEsol": -24.1, "RPBE": -19.9, "spread": 4.2}}}}, "structures": {"of": "Zn in place of Ru, with one Ru vacancy, at the interface, relaxed in r²SCAN", "cell_A": [[10.8172, 0.0, 0.0], [-5.4086, 9.368, 0.0], [5.4086, -3.1227, 22.3658]], "interface_at_z_A": 11.18, "symbols": "N N N N N N N N N N N N N Ti Ti Ti Ti Ti Ti Ti Ti Ti Ti Ti Ti Ti Ru Ru Ru Ru Ru Ru Ru Ru Ru Ru Ru Ru Ru Ru Ru Ru Ti Ti Ti Ti Ti Ti Ti Ti Ti Ti Ti Ti Ti N N N N N N N N N N N N N Ti Ti Ti Ti Ti Ti Ti Ti Ti Ti Ti Ti Ti N N N N N N N N N N N N N Ti Ti Ti Ti Ti Ti Ti Ti Ti Ti Ti Ti Ti Ru Ru Ru Ru Ru Ru Ru Ru Ru Ru Ru Ru Ru Ru Ru Ru Ru Ru Ru Ru Ru Ru Ru Ru Ru Ru Ru Ru Ru Ru Ru Ru Ru Ru Ru Ru Ru Ru Ru Ru Ru Ru Ru Ru Ru Ru Ru Ru Ru Ru Ru Ru Ru Ru Ru Ru Ru Ru Ru Ru Ru Ru Ru Ru Ru Ru Ru Ru Ru Ru Ru Ru Ru Ru Ru Ru Ru Ru Zn", "lowest_form_A": [[9.99, 3.34, 18.35], [12.06, 1.21, 18.32], [2.09, 4.08, 18.36], [14.12, -0.96, 18.36], [4.12, 1.94, 18.35], [5.0, 4.84, 18.37], [0.02, 6.22, 18.4], [6.19, -0.24, 18.4], [7.04, 2.65, 18.37], [7.91, 5.51, 18.37], [8.33, -2.35, 18.4], [9.15, 0.51, 18.36], [11.24, -1.65, 18.35], [8.7, 2.21, 19.55], [10.82, 0.04, 19.5], [11.66, 2.86, 19.5], [12.87, -2.19, 19.55], [2.87, 0.72, 19.5], [3.78, 3.61, 19.55], [9.57, 5.0, 19.54], [4.91, -1.5, 19.53], [5.77, 1.47, 19.54], [6.65, 4.33, 19.54], [1.76, 5.74, 19.53], [7.88, -0.61, 19.53], [4.61, 6.52, 19.54], [1.18, 5.91, 21.86], [5.34, -1.08, 21.86], [3.97, 1.2, 21.75], [2.53, 3.52, 21.76], [3.86, 5.81, 21.76], [8.02, -1.2, 21.86], [6.76, 1.18, 21.76], [5.32, 3.51, 21.74], [6.6, 5.89, 21.74], [10.68, -1.15, 21.75], [9.41, 1.17, 21.76], [8.02, 3.59, 21.74], [9.32, 6.0, 21.76], [13.42, -1.06, 21.76], [12.06, 1.21, 21.77], [10.7, 3.58, 21.75], [7.54, 7.2, 12.28], [9.54, 5.04, 12.26], [5.03, -1.44, 12.33], [0.8, 2.92, 12.1], [1.66, 5.79, 12.31], [7.92, -0.75, 12.34], [3.01, 0.78, 12.31], [3.77, 3.67, 12.29], [4.61, 6.46, 12.29], [10.87, -0.09, 12.33], [5.87, 1.48, 12.29], [6.67, 4.33, 12.3], [8.72, 2.14, 12.28], [-1.63, 6.72, 13.48], [0.42, 4.54, 13.42], [1.26, 7.45, 13.51], [2.49, 2.44, 13.4], [3.33, 5.32, 13.49], [9.59, -1.21, 13.47], [4.62, 0.25, 13.48], [5.41, 3.14, 13.47], [6.28, 6.01, 13.47], [12.53, -0.47, 13.44], [7.49, 0.94, 13.49], [8.32, 3.82, 13.46], [10.43, 1.67, 13.38], [7.93, 5.52, 14.68], [10.01, 3.34, 14.62], [0.02, 6.24, 14.68], [12.08, 1.23, 14.61], [2.08, 4.08, 14.64], [2.93, 6.98, 14.68], [3.34, -0.96, 14.67], [4.18, 1.93, 14.67], [5.0, 4.83, 14.68], [11.25, -1.67, 14.68], [6.24, -0.24, 14.68], [7.07, 2.64, 14.68], [9.17, 0.49, 14.66], [9.58, 5.03, 15.91], [11.65, 2.89, 15.88], [1.67, 5.77, 15.92], [2.91, 0.73, 15.89], [3.74, 3.62, 15.9], [4.59, 6.5, 15.92], [5.0, -1.45, 15.93], [5.82, 1.45, 15.92], [6.66, 4.33, 15.92], [12.91, -2.16, 15.91], [7.91, -0.71, 15.93], [8.74, 2.16, 15.9], [10.83, 0.01, 15.89], [8.32, 3.83, 17.15], [10.4, 1.68, 17.14], [0.42, 4.56, 17.16], [12.49, -0.47, 17.15], [2.49, 2.42, 17.14], [3.33, 5.3, 17.16], [9.16, 6.72, 17.16], [4.57, 0.24, 17.17], [5.39, 3.14, 17.16], [6.26, 6.02, 17.16], [6.66, -1.92, 17.2], [7.48, 0.97, 17.16], [9.57, -1.19, 17.17], [10.67, 0.45, 1.6], [9.35, 2.78, 1.55], [8.0, 5.11, 1.53], [6.62, 7.46, 1.55], [2.58, 0.4, 1.59], [1.25, 2.78, 1.6], [-0.1, 5.11, 1.53], [-1.47, 7.43, 1.54], [5.26, 0.41, 1.54], [3.94, 2.77, 1.55], [2.6, 5.13, 1.54], [1.23, 7.46, 1.51], [7.96, 0.44, 1.53], [6.63, 2.77, 1.53], [5.28, 5.13, 1.53], [3.92, 7.48, 1.54], [9.31, -0.35, 3.66], [7.97, 2.0, 3.66], [6.62, 4.33, 3.66], [5.26, 6.68, 3.66], [1.21, -0.36, 3.68], [-0.14, 2.01, 3.68], [-1.48, 4.35, 3.66], [-2.84, 6.67, 3.65], [3.93, -0.37, 3.66], [2.58, 1.99, 3.68], [1.23, 4.36, 3.66], [-0.13, 6.68, 3.65], [6.62, -0.35, 3.65], [5.28, 1.98, 3.66], [3.93, 4.34, 3.67], [2.56, 6.68, 3.65], [7.96, 0.44, 5.82], [6.62, 2.78, 5.84], [5.26, 5.12, 5.84], [3.9, 7.45, 5.82], [10.65, 0.44, 5.8], [9.31, 2.8, 5.81], [7.96, 5.13, 5.83], [6.6, 7.45, 5.81], [2.56, 0.44, 5.81], [1.21, 2.79, 5.8], [-0.14, 5.13, 5.83], [-1.51, 7.46, 5.83], [5.26, 0.44, 5.84], [3.91, 2.77, 5.83], [2.56, 5.12, 5.84], [1.2, 7.47, 5.83], [9.3, -0.36, 7.9], [7.99, 2.01, 7.95], [6.61, 4.34, 7.96], [5.23, 6.67, 7.95], [11.98, -0.34, 7.86], [10.67, 2.06, 7.86], [9.3, 4.37, 7.95], [7.92, 6.7, 7.94], [3.89, -0.34, 7.92], [2.51, 2.01, 7.94], [1.19, 4.29, 7.95], [-0.17, 6.7, 7.94], [6.62, -0.33, 7.94], [5.27, 2.0, 7.94], [3.9, 4.31, 7.96], [2.54, 6.67, 7.94], [7.96, 0.44, 10.1], [6.67, 2.78, 10.1], [5.23, 5.07, 10.1], [3.8, 7.43, 10.09], [9.39, 2.91, 10.09], [7.92, 5.19, 10.09], [6.47, 7.5, 10.09], [2.47, 0.42, 10.01], [-0.1, 5.18, 10.06], [-1.56, 7.5, 10.08], [5.25, 0.38, 10.06], [3.89, 2.67, 10.09], [2.53, 5.08, 10.08], [1.18, 7.49, 10.06], [10.64, 0.6, 9.93]], "top_of_the_easiest_route_A": [[9.99, 3.34, 18.35], [12.06, 1.21, 18.32], [2.09, 4.08, 18.36], [14.12, -0.96, 18.36], [4.12, 1.94, 18.35], [5.0, 4.84, 18.37], [0.02, 6.22, 18.4], [6.19, -0.24, 18.4], [7.04, 2.65, 18.37], [7.91, 5.51, 18.37], [8.33, -2.35, 18.4], [9.15, 0.51, 18.36], [11.24, -1.65, 18.35], [8.7, 2.21, 19.55], [10.82, 0.04, 19.5], [11.66, 2.86, 19.5], [12.87, -2.19, 19.55], [2.87, 0.72, 19.5], [3.78, 3.61, 19.55], [9.57, 5.0, 19.54], [4.91, -1.5, 19.53], [5.77, 1.47, 19.54], [6.65, 4.33, 19.54], [1.76, 5.74, 19.53], [7.88, -0.61, 19.53], [4.61, 6.52, 19.54], [1.18, 5.91, 21.86], [5.34, -1.08, 21.86], [3.97, 1.2, 21.75], [2.53, 3.52, 21.76], [3.86, 5.81, 21.76], [8.02, -1.2, 21.86], [6.76, 1.18, 21.76], [5.32, 3.51, 21.74], [6.6, 5.89, 21.74], [10.68, -1.15, 21.75], [9.41, 1.17, 21.76], [8.02, 3.59, 21.74], [9.32, 6.0, 21.76], [13.42, -1.06, 21.76], [12.06, 1.21, 21.77], [10.7, 3.58, 21.75], [7.56, 7.21, 12.29], [9.56, 5.08, 12.28], [5.04, -1.41, 12.27], [0.79, 2.94, 12.31], [1.7, 5.8, 12.28], [8.04, -0.74, 12.41], [3.02, 0.78, 12.31], [3.78, 3.66, 12.31], [4.64, 6.45, 12.31], [10.91, -0.08, 12.29], [5.86, 1.5, 12.26], [6.69, 4.34, 12.3], [8.76, 2.17, 12.28], [-1.61, 6.74, 13.48], [0.43, 4.6, 13.46], [1.3, 7.48, 13.44], [2.51, 2.44, 13.44], [3.34, 5.32, 13.49], [9.65, -1.21, 13.5], [4.63, 0.25, 13.48], [5.43, 3.15, 13.47], [6.31, 6.01, 13.48], [12.56, -0.47, 13.46], [7.51, 0.96, 13.44], [8.34, 3.83, 13.46], [10.43, 1.66, 13.44], [7.95, 5.52, 14.68], [10.0, 3.38, 14.67], [0.05, 6.27, 14.65], [12.1, 1.22, 14.64], [2.1, 4.1, 14.66], [2.94, 6.98, 14.69], [3.37, -0.95, 14.67], [4.18, 1.94, 14.67], [5.02, 4.82, 14.69], [11.27, -1.68, 14.68], [6.27, -0.23, 14.66], [7.09, 2.63, 14.66], [9.19, 0.5, 14.68], [9.59, 5.05, 15.92], [11.66, 2.89, 15.9], [1.68, 5.78, 15.93], [2.93, 0.73, 15.9], [3.75, 3.62, 15.91], [4.6, 6.5, 15.93], [5.02, -1.43, 15.93], [5.83, 1.45, 15.92], [6.67, 4.33, 15.92], [12.93, -2.16, 15.92], [7.92, -0.71, 15.93], [8.74, 2.17, 15.91], [10.84, 0.01, 15.9], [8.32, 3.83, 17.15], [10.4, 1.68, 17.15], [0.42, 4.57, 17.16], [12.5, -0.47, 17.15], [2.49, 2.42, 17.16], [3.34, 5.3, 17.16], [9.16, 6.72, 17.16], [4.58, 0.25, 17.16], [5.4, 3.14, 17.16], [6.26, 6.03, 17.16], [6.66, -1.91, 17.2], [7.48, 0.97, 17.16], [9.57, -1.19, 17.17], [10.66, 0.44, 1.59], [9.34, 2.78, 1.55], [7.98, 5.1, 1.52], [6.61, 7.45, 1.55], [2.56, 0.4, 1.59], [1.24, 2.78, 1.59], [-0.11, 5.1, 1.53], [-1.48, 7.42, 1.53], [5.25, 0.4, 1.53], [3.93, 2.76, 1.55], [2.59, 5.13, 1.53], [1.22, 7.45, 1.51], [7.95, 0.43, 1.54], [6.62, 2.76, 1.52], [5.27, 5.12, 1.52], [3.91, 7.48, 1.53], [9.29, -0.36, 3.66], [7.95, 1.99, 3.64], [6.6, 4.32, 3.64], [5.24, 6.67, 3.65], [1.18, -0.37, 3.68], [-0.16, 1.99, 3.69], [-1.5, 4.33, 3.65], [-2.86, 6.66, 3.65], [3.89, -0.38, 3.66], [2.56, 1.98, 3.68], [1.21, 4.34, 3.67], [-0.15, 6.66, 3.64], [6.6, -0.36, 3.64], [5.26, 1.98, 3.65], [3.91, 4.33, 3.65], [2.55, 6.67, 3.65], [7.93, 0.43, 5.8], [6.6, 2.76, 5.82], [5.24, 5.09, 5.82], [3.87, 7.44, 5.83], [10.61, 0.42, 5.81], [9.28, 2.78, 5.82], [7.93, 5.11, 5.82], [6.56, 7.44, 5.82], [2.51, 0.4, 5.8], [1.18, 2.77, 5.8], [-0.18, 5.12, 5.83], [-1.54, 7.44, 5.81], [5.2, 0.43, 5.76], [3.9, 2.76, 5.82], [2.54, 5.12, 5.83], [1.17, 7.43, 5.8], [9.2, -0.38, 7.93], [7.97, 1.96, 7.96], [6.58, 4.31, 7.95], [5.2, 6.62, 7.94], [11.92, -0.38, 7.89], [10.62, 2.0, 7.9], [9.26, 4.36, 7.92], [7.88, 6.67, 7.93], [3.82, -0.37, 7.93], [2.52, 1.96, 7.88], [1.18, 4.33, 7.93], [-0.18, 6.7, 7.94], [6.5, -0.35, 7.78], [5.25, 1.96, 7.94], [3.88, 4.29, 7.92], [2.47, 6.68, 7.97], [6.65, 2.72, 10.11], [5.23, 4.99, 10.1], [3.87, 7.35, 10.13], [10.4, 0.52, 10.03], [9.42, 2.96, 10.09], [7.91, 5.15, 10.09], [6.45, 7.46, 10.07], [2.34, 0.38, 10.01], [1.2, 2.72, 9.95], [-0.09, 5.2, 10.06], [-1.61, 7.46, 10.1], [5.05, 0.37, 10.07], [3.9, 2.65, 10.07], [2.54, 5.0, 10.09], [1.85, 8.69, 10.05]]}, "run_times": ["search for forms and paths on the learned potential PET-MAD, 16 runs (95 to 187 atoms): 2 to 3,648 s each on 8 vCPUs (AMD EPYC, Intel Xeon).", "search for forms and paths on the learned potential PET-MAD, 2 runs (186 to 188 atoms): 2,236 to 10,692 s each on 16 vCPUs (AMD EPYC).", "force constants on the learned potential PET-MAD, from which DFT's optimiser starts, 12 runs (186 to 187 atoms): 59 to 379 s each on 8 vCPUs (AMD EPYC, Intel Xeon).", "r²SCAN relaxations of forms, paths and saddles in the DFT code, 15 runs (186 to 187 atoms): 14 to 134 s each on one H100.", "r²SCAN single point, with a search for lower electronic states, in the DFT code, 14 runs (186 to 187 atoms): 78 to 92 s each on one H100.", "PBEsol stresses of the perfect crystal, for its lattice, in the DFT code (2 atoms): 13 s on 16 vCPUs (AMD EPYC).", "PBEsol single point, with a search for lower electronic states, in the DFT code, 5 runs (186 to 187 atoms): 42 to 44 s each on one H100.", "RPBE stresses of the perfect crystal, for its lattice, in the DFT code (2 atoms): 13 s on 16 vCPUs (AMD EPYC).", "RPBE single point, with a search for lower electronic states, in the DFT code, 5 runs (186 to 187 atoms): 43 to 49 s each on one H100.", "r²SCAN single point, with a search for lower electronic states, in the DFT code (187 atoms): 119 s on one H200.", "PBEsol single point, with a search for lower electronic states, in the DFT code (187 atoms): 71 s on one H200.", "RPBE single point, with a search for lower electronic states, in the DFT code (187 atoms): 74 s on one H200.", "r²SCAN relaxations of forms, paths and saddles in the DFT code, 8 runs (95 to 96 atoms): 177 to 712 s each on 8 vCPUs (AMD EPYC, AMD EPYC 9755).", "r²SCAN single point, with a search for lower electronic states, in the DFT code, 6 runs (95 to 96 atoms): 584 to 1,465 s each on 8 vCPUs (AMD EPYC, AMD EPYC 9755).", "PBEsol single point, with a search for lower electronic states, in the DFT code, 4 runs (95 to 96 atoms): 355 to 786 s each on 8 vCPUs (AMD EPYC, AMD EPYC 9755).", "RPBE single point, with a search for lower electronic states, in the DFT code, 4 runs (95 to 96 atoms): 338 to 829 s each on 8 vCPUs (AMD EPYC, AMD EPYC 9755)."]}